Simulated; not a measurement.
{"series": "Thermal ALD from RuCp2 and AlH(CH3)2", "what_changes": "the film or its face", "about": "These values are gathered from the members' own records, and the series may have further members that aren't given here. A pair of members is compared in the methods that have both. The methods disagree on it if two put it in opposite orders, each by more than any stated margin, and it's otherwise too close to tell if one is within that margin. Signs are counted likewise. A percentage is null where the mean size is within the margin. Agreement between methods doesn't show that they're right.", "quantities": [{"quantity": "the lowest temperature at which one dose of the precursor by itself leaves a C atom a nm² in broken ligands, in K", "methods_and_checks": ["Our own mean-field simulations of thermal ALD on one face of the film, every 25 °C from 50 to 650 °C, with rate constants from plane-wave DFT: rev-vdW-DF2's structures and vibrations, and each functional's single points. Doses are 10 Pa of the precursor for 2 s and 100 Pa of each co-reactant for 10 s. optB88-vdW is close kin to rev-vdW-DF2, and RPBE has no dispersion, which can give a molecule a false barrier to landing. The model has only the film's own surface and buries free carbon only where a quantity says so, so it can miss the decomposition that ends a real window. It assumes that by-products never return, so that an uphill cycle can run, that a dose of Si or B limits itself, and that just one layer of a compound film can react in a cycle, and mixes freely. It also assumes that H and a co-reactant's own species don't crowd the precursor's, though in DFT's layers they do. Many windows rest on that, so a note gives rev-vdW-DF2's value with shared crowding where it differs. Each cycle has its own list of steps, whose choice can change a carbon-bearing precursor's growth hundreds of times, and decide whether there is any. A full layer can jam, since a step's products need their whole size in it, which can give a false lack of growth. Growth can be very sensitive to those sizes: making one residue 7% smaller cut one cycle's a hundredfold, and giving fragments that differ only in H their own sizes, in place of one, moved some onsets by over 200 K, in several functionals alike. Growth counts as the film's where it's near its composition, the precursor doesn't go on depositing with its residues, and no one foreign solid stays favoured, with over one atom a nm² of its foreign elements on the face, through all the doses (in unlimited growth, the precursor's) of the last cycle, or of most of the last ones where they swing. One usually is after some dose, so a real film may be impure. Growth doesn't count as self-limited where a longer dose of the precursor, or of a co-reactant with Al or Zn, was found to raise the deposit steeply, to several layers. All four functionals put every checked deposition from a halide, a carbonyl or RuO4 too far uphill, by about half of its enthalpy's mean size, so a lack of growth, or etching, may be false even where they agree. This model missed our pass mark against published processes (70% of each outcome right, and temperatures within 50 K, better than guessing their median and 75% in order). So did an earlier version, whose cases guided its changes. It ran at its own doses, on flat faces, and is fitted to no case, but wasn't built blind to any. Growth counted, self-limited or not, at any temperature that the paper tried, unless one foreign solid stayed favoured. The figures are rev-vdW-DF2's. Its new cases are too few for a pass. Of 6 processes that grew the metal, it grew it in 3, but all of those are just old cases with one more dose. In 6 that grew an oxide or a nitride, it grew no metal, but nothing else either. For 7 precursors, its temperatures of decomposition were a mean 219 K from the published ones (42% of the absolute temperature; +162 K with its sign), or 120 K (23%; +40 K) if their carbon can become graphite, against 85 K for guessing their median. Many of the published ones are only upper bounds, and one is disputed. On the old cases, which are no test of the changes, it grew the metal in 19 of the 24 that did (RPBE in 4, and rev-vdW-DF2 in 2 if every adsorbate crowds every other), and wrongly in 3 of the 11 that didn't. It was off by 78 K (16%; +58 K) in 18 lowest reported temperatures of growth, against 47 K for guessing, and by 267 K (50%; +255 K) in 8 of decomposition, or 126 K (24%; +37 K) with graphite, against 86 K. Temperatures outside 50 to 650 °C count as those ends, and without graphite 9 of the 15 precursors didn't decompose below 650 °C. Most of the processes that grew the metal burn the ligands of Ru, Rh or Ir, and none confirms the model's growth from a chloride, or of a silicide or an aluminide. The model also missed our pass mark on published processes for Co, Cu, Ni, Pt, W and four nitrides, with no silicide or aluminide among them. They were listed beforehand, but the model was then changed after runs on closely related cycles, and a few weren't calculated. In rev-vdW-DF2 it grew the metal in 13 of 15 that did (7 if every adsorbate crowds every other, and 4 in RPBE), though two of those were only a Cu precursor's own decomposition. The count stayed at 13 until more of nitrogen's steps were added, which made it 14, but that came after these results had been seen, so the gain is no test. It grew the metal in just 2 of 12 more that had been set aside as poorer tests. It grew a conducting nitride in 2 of 10 that did, and only from 450 °C. Of 28 that gave an oxide, another nitride or nothing, it wrongly grew the conductor in 11 (4 with that crowding), and nothing in 14. With O₂ or O₃ as the only co-reactant, all 12 processes of Co, Cu, Ni and W really gave oxides, but it gave the metal in 7. It was off by a mean 122 K (23% of the absolute temperature; +89 K with its sign) in 11 lowest reported temperatures of growth, most of all on the nitrides, against 79 K for guessing their median. In 11 temperatures of decomposition, many only bounds and none on Cu or Ni, it was off by 264 K (51%; +264 K), or 135 K (26%; +84 K) with graphite, against 66 K. Those figures count as 650 °C the 2 that didn't grow below that, and the 7 that didn't decompose (1 with graphite)."], "members": [{"member": "RuAl(100)", "note": "None up to 923 K in RPBE. The precursor's carbon has no sink in the model's main runs, so any that stays shuts the face, and limits the growth by assumption. A lack of deposition by the precursor alone, or a window's upper end, is therefore no sign that it's stable. In the other limit, if its carbon can also become graphite with no barrier, which may be too easy, the precursor alone first goes on depositing at 525 °C in rev-vdW-DF2. Only bare C atoms and chains become graphite, so any other fragments can jam the face, and delay that by over 100 K.", "rev-vdW-DF2": 723.0, "r²SCAN+rVV10": 748.0, "optB88-vdW": 623.0}, {"member": "RuAl(110)", "note": "None up to 923 K in RPBE. Perhaps lower in rev-vdW-DF2, r²SCAN+rVV10 and optB88-vdW. The precursor's carbon has no sink in the model's main runs, so any that stays shuts the face, and limits the growth by assumption. A lack of deposition by the precursor alone, or a window's upper end, is therefore no sign that it's stable. In the other limit, if its carbon can also become graphite with no barrier, which may be too easy, the precursor alone first goes on depositing at 250 °C in rev-vdW-DF2. Only bare C atoms and chains become graphite, so any other fragments can jam the face, and delay that by over 100 K.", "rev-vdW-DF2": 323.0, "r²SCAN+rVV10": 323.0, "optB88-vdW": 323.0}], "agreement": {"margin": 25.0, "all methods": {"on_each_member's_sign": {"agree": 2, "disagree": 0}, "on_each_pair's_order": {"agree": 1, "disagree": 0}}, "r²SCAN+rVV10 against rev-vdW-DF2": {"on_each_member's_sign": {"agree": 2, "disagree": 0}, "on_each_pair's_order": {"agree": 1, "disagree": 0}, "mean_difference": 12.5, "mean_absolute_difference_as_percent_of_the_mean_size": 2.4, "mean_absolute_difference_in_changes_between_members_as_percent_of_their_mean_size": 6.2}, "optB88-vdW against rev-vdW-DF2": {"on_each_member's_sign": {"agree": 2, "disagree": 0}, "on_each_pair's_order": {"agree": 1, "disagree": 0}, "mean_difference": -50.0, "mean_absolute_difference_as_percent_of_the_mean_size": 9.6, "mean_absolute_difference_in_changes_between_members_as_percent_of_their_mean_size": 25.0}}}, {"quantity": "the lowest temperature at which the precursor by itself goes on depositing if its carbon can also become graphite with no barrier, in K", "methods_and_checks": ["Our own mean-field simulations of thermal ALD on one face of the film, every 25 °C from 50 to 650 °C, with rate constants from plane-wave DFT: rev-vdW-DF2's structures and vibrations, and each functional's single points. Doses are 10 Pa of the precursor for 2 s and 100 Pa of each co-reactant for 10 s. optB88-vdW is close kin to rev-vdW-DF2, and RPBE has no dispersion, which can give a molecule a false barrier to landing. The model has only the film's own surface and buries free carbon only where a quantity says so, so it can miss the decomposition that ends a real window. It assumes that by-products never return, so that an uphill cycle can run, that a dose of Si or B limits itself, and that just one layer of a compound film can react in a cycle, and mixes freely. It also assumes that H and a co-reactant's own species don't crowd the precursor's, though in DFT's layers they do. Many windows rest on that, so a note gives rev-vdW-DF2's value with shared crowding where it differs. Each cycle has its own list of steps, whose choice can change a carbon-bearing precursor's growth hundreds of times, and decide whether there is any. A full layer can jam, since a step's products need their whole size in it, which can give a false lack of growth. Growth can be very sensitive to those sizes: making one residue 7% smaller cut one cycle's a hundredfold, and giving fragments that differ only in H their own sizes, in place of one, moved some onsets by over 200 K, in several functionals alike. Growth counts as the film's where it's near its composition, the precursor doesn't go on depositing with its residues, and no one foreign solid stays favoured, with over one atom a nm² of its foreign elements on the face, through all the doses (in unlimited growth, the precursor's) of the last cycle, or of most of the last ones where they swing. One usually is after some dose, so a real film may be impure. Growth doesn't count as self-limited where a longer dose of the precursor, or of a co-reactant with Al or Zn, was found to raise the deposit steeply, to several layers. All four functionals put every checked deposition from a halide, a carbonyl or RuO4 too far uphill, by about half of its enthalpy's mean size, so a lack of growth, or etching, may be false even where they agree. This model missed our pass mark against published processes (70% of each outcome right, and temperatures within 50 K, better than guessing their median and 75% in order). So did an earlier version, whose cases guided its changes. It ran at its own doses, on flat faces, and is fitted to no case, but wasn't built blind to any. Growth counted, self-limited or not, at any temperature that the paper tried, unless one foreign solid stayed favoured. The figures are rev-vdW-DF2's. Its new cases are too few for a pass. Of 6 processes that grew the metal, it grew it in 3, but all of those are just old cases with one more dose. In 6 that grew an oxide or a nitride, it grew no metal, but nothing else either. For 7 precursors, its temperatures of decomposition were a mean 219 K from the published ones (42% of the absolute temperature; +162 K with its sign), or 120 K (23%; +40 K) if their carbon can become graphite, against 85 K for guessing their median. Many of the published ones are only upper bounds, and one is disputed. On the old cases, which are no test of the changes, it grew the metal in 19 of the 24 that did (RPBE in 4, and rev-vdW-DF2 in 2 if every adsorbate crowds every other), and wrongly in 3 of the 11 that didn't. It was off by 78 K (16%; +58 K) in 18 lowest reported temperatures of growth, against 47 K for guessing, and by 267 K (50%; +255 K) in 8 of decomposition, or 126 K (24%; +37 K) with graphite, against 86 K. Temperatures outside 50 to 650 °C count as those ends, and without graphite 9 of the 15 precursors didn't decompose below 650 °C. Most of the processes that grew the metal burn the ligands of Ru, Rh or Ir, and none confirms the model's growth from a chloride, or of a silicide or an aluminide. The model also missed our pass mark on published processes for Co, Cu, Ni, Pt, W and four nitrides, with no silicide or aluminide among them. They were listed beforehand, but the model was then changed after runs on closely related cycles, and a few weren't calculated. In rev-vdW-DF2 it grew the metal in 13 of 15 that did (7 if every adsorbate crowds every other, and 4 in RPBE), though two of those were only a Cu precursor's own decomposition. The count stayed at 13 until more of nitrogen's steps were added, which made it 14, but that came after these results had been seen, so the gain is no test. It grew the metal in just 2 of 12 more that had been set aside as poorer tests. It grew a conducting nitride in 2 of 10 that did, and only from 450 °C. Of 28 that gave an oxide, another nitride or nothing, it wrongly grew the conductor in 11 (4 with that crowding), and nothing in 14. With O₂ or O₃ as the only co-reactant, all 12 processes of Co, Cu, Ni and W really gave oxides, but it gave the metal in 7. It was off by a mean 122 K (23% of the absolute temperature; +89 K with its sign) in 11 lowest reported temperatures of growth, most of all on the nitrides, against 79 K for guessing their median. In 11 temperatures of decomposition, many only bounds and none on Cu or Ni, it was off by 264 K (51%; +264 K), or 135 K (26%; +84 K) with graphite, against 66 K. Those figures count as 650 °C the 2 that didn't grow below that, and the 7 that didn't decompose (1 with graphite)."], "members": [{"member": "RuAl(100)", "note": "No temperature can be given in RPBE. The precursor's carbon has no sink in the model's main runs, so any that stays shuts the face, and limits the growth by assumption. A lack of deposition by the precursor alone, or a window's upper end, is therefore no sign that it's stable. In the other limit, if its carbon can also become graphite with no barrier, which may be too easy, the precursor alone first goes on depositing at 525 °C in rev-vdW-DF2. Only bare C atoms and chains become graphite, so any other fragments can jam the face, and delay that by over 100 K.", "rev-vdW-DF2": 798.0, "r²SCAN+rVV10": 848.0, "optB88-vdW": 748.0}, {"member": "RuAl(110)", "note": "No temperature can be given in RPBE. The precursor's carbon has no sink in the model's main runs, so any that stays shuts the face, and limits the growth by assumption. A lack of deposition by the precursor alone, or a window's upper end, is therefore no sign that it's stable. In the other limit, if its carbon can also become graphite with no barrier, which may be too easy, the precursor alone first goes on depositing at 250 °C in rev-vdW-DF2. Only bare C atoms and chains become graphite, so any other fragments can jam the face, and delay that by over 100 K.", "rev-vdW-DF2": 523.0, "r²SCAN+rVV10": 548.0, "optB88-vdW": 548.0}], "agreement": {"margin": 25.0, "all methods": {"on_each_member's_sign": {"agree": 2, "disagree": 0}, "on_each_pair's_order": {"agree": 1, "disagree": 0}}, "r²SCAN+rVV10 against rev-vdW-DF2": {"on_each_member's_sign": {"agree": 2, "disagree": 0}, "on_each_pair's_order": {"agree": 1, "disagree": 0}, "mean_difference": 37.5, "mean_absolute_difference_as_percent_of_the_mean_size": 5.7, "mean_absolute_difference_in_changes_between_members_as_percent_of_their_mean_size": 9.1}, "optB88-vdW against rev-vdW-DF2": {"on_each_member's_sign": {"agree": 2, "disagree": 0}, "on_each_pair's_order": {"agree": 1, "disagree": 0}, "mean_difference": -12.5, "mean_absolute_difference_as_percent_of_the_mean_size": 5.7, "mean_absolute_difference_in_changes_between_members_as_percent_of_their_mean_size": 27.3}}}, {"quantity": "the width of the film's window of self-limited growth up to 400 °C, in K (25 for each temperature in it)", "methods_and_checks": ["Our own mean-field simulations of thermal ALD on one face of the film, every 25 °C from 50 to 650 °C, with rate constants from plane-wave DFT: rev-vdW-DF2's structures and vibrations, and each functional's single points. Doses are 10 Pa of the precursor for 2 s and 100 Pa of each co-reactant for 10 s. optB88-vdW is close kin to rev-vdW-DF2, and RPBE has no dispersion, which can give a molecule a false barrier to landing. The model has only the film's own surface and buries free carbon only where a quantity says so, so it can miss the decomposition that ends a real window. It assumes that by-products never return, so that an uphill cycle can run, that a dose of Si or B limits itself, and that just one layer of a compound film can react in a cycle, and mixes freely. It also assumes that H and a co-reactant's own species don't crowd the precursor's, though in DFT's layers they do. Many windows rest on that, so a note gives rev-vdW-DF2's value with shared crowding where it differs. Each cycle has its own list of steps, whose choice can change a carbon-bearing precursor's growth hundreds of times, and decide whether there is any. A full layer can jam, since a step's products need their whole size in it, which can give a false lack of growth. Growth can be very sensitive to those sizes: making one residue 7% smaller cut one cycle's a hundredfold, and giving fragments that differ only in H their own sizes, in place of one, moved some onsets by over 200 K, in several functionals alike. Growth counts as the film's where it's near its composition, the precursor doesn't go on depositing with its residues, and no one foreign solid stays favoured, with over one atom a nm² of its foreign elements on the face, through all the doses (in unlimited growth, the precursor's) of the last cycle, or of most of the last ones where they swing. One usually is after some dose, so a real film may be impure. Growth doesn't count as self-limited where a longer dose of the precursor, or of a co-reactant with Al or Zn, was found to raise the deposit steeply, to several layers. All four functionals put every checked deposition from a halide, a carbonyl or RuO4 too far uphill, by about half of its enthalpy's mean size, so a lack of growth, or etching, may be false even where they agree. This model missed our pass mark against published processes (70% of each outcome right, and temperatures within 50 K, better than guessing their median and 75% in order). So did an earlier version, whose cases guided its changes. It ran at its own doses, on flat faces, and is fitted to no case, but wasn't built blind to any. Growth counted, self-limited or not, at any temperature that the paper tried, unless one foreign solid stayed favoured. The figures are rev-vdW-DF2's. Its new cases are too few for a pass. Of 6 processes that grew the metal, it grew it in 3, but all of those are just old cases with one more dose. In 6 that grew an oxide or a nitride, it grew no metal, but nothing else either. For 7 precursors, its temperatures of decomposition were a mean 219 K from the published ones (42% of the absolute temperature; +162 K with its sign), or 120 K (23%; +40 K) if their carbon can become graphite, against 85 K for guessing their median. Many of the published ones are only upper bounds, and one is disputed. On the old cases, which are no test of the changes, it grew the metal in 19 of the 24 that did (RPBE in 4, and rev-vdW-DF2 in 2 if every adsorbate crowds every other), and wrongly in 3 of the 11 that didn't. It was off by 78 K (16%; +58 K) in 18 lowest reported temperatures of growth, against 47 K for guessing, and by 267 K (50%; +255 K) in 8 of decomposition, or 126 K (24%; +37 K) with graphite, against 86 K. Temperatures outside 50 to 650 °C count as those ends, and without graphite 9 of the 15 precursors didn't decompose below 650 °C. Most of the processes that grew the metal burn the ligands of Ru, Rh or Ir, and none confirms the model's growth from a chloride, or of a silicide or an aluminide. The model also missed our pass mark on published processes for Co, Cu, Ni, Pt, W and four nitrides, with no silicide or aluminide among them. They were listed beforehand, but the model was then changed after runs on closely related cycles, and a few weren't calculated. In rev-vdW-DF2 it grew the metal in 13 of 15 that did (7 if every adsorbate crowds every other, and 4 in RPBE), though two of those were only a Cu precursor's own decomposition. The count stayed at 13 until more of nitrogen's steps were added, which made it 14, but that came after these results had been seen, so the gain is no test. It grew the metal in just 2 of 12 more that had been set aside as poorer tests. It grew a conducting nitride in 2 of 10 that did, and only from 450 °C. Of 28 that gave an oxide, another nitride or nothing, it wrongly grew the conductor in 11 (4 with that crowding), and nothing in 14. With O₂ or O₃ as the only co-reactant, all 12 processes of Co, Cu, Ni and W really gave oxides, but it gave the metal in 7. It was off by a mean 122 K (23% of the absolute temperature; +89 K with its sign) in 11 lowest reported temperatures of growth, most of all on the nitrides, against 79 K for guessing their median. In 11 temperatures of decomposition, many only bounds and none on Cu or Ni, it was off by 264 K (51%; +264 K), or 135 K (26%; +84 K) with graphite, against 66 K. Those figures count as 650 °C the 2 that didn't grow below that, and the 7 that didn't decompose (1 with graphite)."], "members": [{"member": "RuAl(100)", "note": "The precursor's carbon has no sink in the model's main runs, so any that stays shuts the face, and limits the growth by assumption. A lack of deposition by the precursor alone, or a window's upper end, is therefore no sign that it's stable. In the other limit, if its carbon can also become graphite with no barrier, which may be too easy, the precursor alone first goes on depositing at 525 °C in rev-vdW-DF2. Only bare C atoms and chains become graphite, so any other fragments can jam the face, and delay that by over 100 K.", "rev-vdW-DF2": 0.0, "r²SCAN+rVV10": 0.0, "optB88-vdW": 0.0, "RPBE": 0.0}, {"member": "RuAl(110)", "note": "The precursor's carbon has no sink in the model's main runs, so any that stays shuts the face, and limits the growth by assumption. A lack of deposition by the precursor alone, or a window's upper end, is therefore no sign that it's stable. In the other limit, if its carbon can also become graphite with no barrier, which may be too easy, the precursor alone first goes on depositing at 250 °C in rev-vdW-DF2. Only bare C atoms and chains become graphite, so any other fragments can jam the face, and delay that by over 100 K.", "rev-vdW-DF2": 0.0, "r²SCAN+rVV10": 0.0, "optB88-vdW": 0.0, "RPBE": 0.0}], "agreement": {"margin": 25.0, "all methods but RPBE": {"on_each_member's_sign": {"agree": 0, "disagree": 0, "too_close_to_tell": 2}, "on_each_pair's_order": {"agree": 0, "disagree": 0, "too_close_to_tell": 1}}, "all methods": {"on_each_member's_sign": {"agree": 0, "disagree": 0, "too_close_to_tell": 2}, "on_each_pair's_order": {"agree": 0, "disagree": 0, "too_close_to_tell": 1}}, "r²SCAN+rVV10 against rev-vdW-DF2": {"on_each_member's_sign": {"agree": 0, "disagree": 0, "too_close_to_tell": 2}, "on_each_pair's_order": {"agree": 0, "disagree": 0, "too_close_to_tell": 1}, "mean_difference": 0.0, "mean_absolute_difference_as_percent_of_the_mean_size": null, "mean_absolute_difference_in_changes_between_members_as_percent_of_their_mean_size": null}, "optB88-vdW against rev-vdW-DF2": {"on_each_member's_sign": {"agree": 0, "disagree": 0, "too_close_to_tell": 2}, "on_each_pair's_order": {"agree": 0, "disagree": 0, "too_close_to_tell": 1}, "mean_difference": 0.0, "mean_absolute_difference_as_percent_of_the_mean_size": null, "mean_absolute_difference_in_changes_between_members_as_percent_of_their_mean_size": null}, "RPBE against rev-vdW-DF2": {"on_each_member's_sign": {"agree": 0, "disagree": 0, "too_close_to_tell": 2}, "on_each_pair's_order": {"agree": 0, "disagree": 0, "too_close_to_tell": 1}, "mean_difference": 0.0, "mean_absolute_difference_as_percent_of_the_mean_size": null, "mean_absolute_difference_in_changes_between_members_as_percent_of_their_mean_size": null}}}]}